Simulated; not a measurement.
{"formula": "RaSe2", "space_group": "C2/c", "property": "effective masses", "method": {"name": "r²SCAN+rVV10 without spin–orbit coupling or phonons, as the bare bands' conductivity masses, averaged over each edge's carriers at 300 K", "program": "The DFT code and BoltzTraP2 26.3.1", "known_error": "In our tests against HSE06 with spin–orbit coupling, r²SCAN's mean masses were 8% off for the electrons of 12 semiconductors and 13% off for the holes of nine, which were mostly too light."}, "notes": ["A carrier's mass is the harmonic mean over directions.", "The distance to the next band is the least at one k-point, among the states within 0.1 eV of the edge.", "Spin–orbit coupling on its heavy atoms can change the masses markedly.", "Coordinates of k are in the reciprocal axes of the conventional cell.", "The remaining notes are on the crystal's structure and ground state.", "Nearly all the compounds of Ra from which the hull is built are copies of like elements' compounds, so a missing competing phase is likelier than usual.", "The gap in r²SCAN+rVV10 is typically 20 to 30% too narrow, by our tests."], "caution": "The crystal's structure or ground state is in some doubt; see the notes after the results.", "structure": {"cell": {"a": 9.928, "b": 5.023, "c": 9.644, "beta": 117.74}, "sites": [["Ra", "4e", 0, 0.1336, 0.25], ["Se", "8f", 0.1568, 0.3655, 0.0253]], "relaxed_in": "r²SCAN+rVV10", "starting_structure": "a guess, made by putting other elements into another crystal's structure, with its cell estimated from like compounds, by learned potentials and a fit to DFT's volumes"}, "values": {"electron_mass_mₑ": 0.32, "electron_masses_by_direction_mₑ": {"along a": 0.14, "along b": 0.52, "normal to the ab plane": 16}, "electron_density_of_states_mass_mₑ": 2.4, "effective_density_of_conduction_states_at_300_K_per_cm3": 9.2e+19, "conduction_bottom_at": "zone-boundary point k = (1, 0, 0)", "distance_to_the_next_conduction_band_eV": 0.0, "hole_mass_mₑ": 1.8, "hole_masses_by_direction_mₑ": {"at 6° from a": 0.9, "along b": 2.4, "at 6° from the normal to the ab plane": 7.8}, "hole_density_of_states_mass_mₑ": 4.4, "effective_density_of_valence_states_at_300_K_per_cm3": 2.3e+20, "valence_top_at": "zone-boundary point k = (0.5, 0.5, −0.5)", "distance_to_the_next_valence_band_eV": 0.15}, "ground_state": {"method": "r²SCAN+rVV10", "program": "dft", "energy_above_hull_meV_per_atom": 14, "magnetic_order": "none"}, "notes_on_the_results": {"notes": ["The remaining notes are on the crystal's structure and ground state.", "The crystal's relaxation moved far from the starting structure."]}, "run_times": {"this_property": ["r²SCAN+rVV10 single point with band energies (6 atoms, 60 k-points, bands at 78 k-points): 38 s on 4 vCPUs (Intel Xeon).", "r²SCAN+rVV10 single point with band energies, 4 runs (6 atoms, 60 k-points): from 12 s to 31 s (both of those: bands at 320 k-points) on 16 vCPUs, summing to 77 s.", "BoltzTraP2, band interpolation and Boltzmann transport (6 atoms, 5 bands, 608 irreducible k-points): 7 s on 4 vCPUs (AMD EPYC).", "Together these used 24 vCPU-minutes."]}}